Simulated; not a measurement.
{"formula": "BaCuO2Br", "space_group": "Cmcm", "property": "orbital make-up of the electronic states", "method": {"name": "r²SCAN, with Löwdin's projections of the states", "program": "our DFT code", "known_error": "In our tests on 61 crystals, our DFT code and VASP agreed within 0.05 eV on a centre and 1 point on a share nine times in ten, but another choice of orbitals often changes a share by 10 to 60% of itself, and typically moves a centre by 0.1 eV, or by 0.3 for an early metal's d and 0.7 for a metal's p."}, "notes": ["Our DFT code projects the states on free atoms' orbitals, made orthogonal by Löwdin's method, and our own script averages over energy, so counts and shares are approximate.", "A shell's centre is the mean energy of the middle 80% of its filled states, over all its element's atoms, and its marks are the means around their 10% and 90% points. Its count includes its share of the bonds, so a formally empty shell has one too.", "What a shell has below the lowest energy that is counted, as in the 2s bands of N, O and F, is left out, so its count can be short.", "Energies are from the valence-band top, and states are counted down to −12 eV, or −17 for Ba 5p. A shell may have gaps between its marks, so its centre is a mean and needn't be a level. Weight in a distant band can pull a mark far out, and the centre too.", "The shares of the highest filled and the lowest empty state are means over any states that are degenerate with them. Those within 0.3 eV can differ, since a flatter band nearby can outweigh that state.", "The rest of the states lies in shells that aren't named, such as most elements' outer s, or in no orbital, as between the atoms. Most metals' empty p shells aren't projected on, so their neighbours' counts and shares take in part of that weight.", "The empty d shell of Ba is projected on for the shares, and not for the counts.", "The d shell of Ba is wide enough to take in part of the neighbours' states, so its weight in the filled states can be too high.", "These states are calculated without spin–orbit coupling, which would split Ba 5p and Br 4p.", "The remaining notes are on the crystal's structure and ground state.", "In our tests on oxides and fluorides of Cu or Ag that is beyond divalent, the gap in r²SCAN was typically 45 to 65% narrower than HSE06's, which may itself be too wide."], "structure": {"cell": {"a": 5.785, "b": 14.116, "c": 5.366}, "sites": [["Ba", "4c", 0, 0.1216, 0.25], ["Cu", "4c", 0, 0.4953, 0.25], ["O", "8e", 0.2874, 0, 0], ["Br", "4c", 0, 0.7415, 0.25]], "relaxed_in": "r²SCAN", "starting_structure": "a guess, made by putting other elements into another crystal's structure, and relaxing or resizing it with learned potentials"}, "values": {"filled_shells": {"Ba 5p": {"electrons_per_atom": 5.9, "centre_eV": -10.95, "lower_mark_eV": -11.1, "upper_mark_eV": -10.4}, "Cu 3d": {"electrons_per_atom": 9.0, "centre_eV": -3.05, "lower_mark_eV": -5.3, "upper_mark_eV": -1.0}, "O 2p": {"electrons_per_atom": 5.1, "centre_eV": -2.68, "lower_mark_eV": -5.4, "upper_mark_eV": -0.6}, "Br 4p": {"electrons_per_atom": 5.8, "centre_eV": -1.35, "lower_mark_eV": -2.1, "upper_mark_eV": -0.8}}, "shares_within_0.3_eV_of_the_valence_band_top_percent": {"O 2p": 60, "Cu 3d": 30, "Br 4p": 5, "Ba 5d": 2, "the rest": 3}, "shares_within_0.3_eV_of_the_conduction_band_bottom_percent": {"O 2p": 49, "Cu 3d": 40, "Ba 5d": 4, "Br 4p": 1, "the rest": 6}, "shares_of_the_highest_filled_state_percent": {"O 2p": 60, "Cu 3d": 26, "Br 4p": 11, "the rest": 3}, "shares_of_the_lowest_empty_state_percent": {"O 2p": 46, "Cu 3d": 41, "Ba 5d": 5, "the rest": 7}}, "ground_state": {"method": "r²SCAN", "program": "our DFT code", "energy_above_hull_meV_per_atom": 0, "magnetic_order": "none"}, "notes_on_the_results": {"notes": ["The highest energy at which Ba 5p holds most of the states is −10.69 eV, and the next band begins 4.75 eV above that."]}, "run_times": {"this_property": ["Our DFT code, r²SCAN single point with density of states, 2 runs (10 atoms, 5×5×5 k-mesh, 11×11×11 k-mesh for the density of states): 12 to 25 s each on 16 vCPUs.", "Of these, the runs added for the analysis of the shells (methods run: r²SCAN) used 3.2 vCPU-minutes.", "Of these, the runs added for the analysis of the band edges (methods run: r²SCAN) used 6.7 vCPU-minutes.", "A calculation may also rest on runs that weren't added for it."]}}